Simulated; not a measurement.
{"material": "Im-3m Fe(100) on Amm2 BaTiO₃(100)", "family": "metals on semiconductors and insulators", "design": {"substrate": "BaTiO3 Amm2", "film": "Fe", "fit": 1}, "method": "One abrupt interface between two stoichiometric slabs in vacuum, at 0 K, with the film strained to the substrate. Indices are on the axes of each space group's standard setting. Each crystal was relaxed beforehand in r²SCAN+rVV10 in VASP. The learned potential PET-MAD ranked its faces and endings, and with D3 chose the arrangement, and but for magnetic metals and some other magnets set the film's thinning and inner displacements and each slab's far face, which DFT holds as they are. r²SCAN+rVV10 in our DFT code (PAW, 480 eV, dipole correction) relaxed up to 6 Å on each side of the interface, and the same atoms of each slab alone, for up to three pairs of endings. The values are those of the pair with the highest work of separation less the cost of its two cuts, which is the potential's less what the bare slabs gain in DFT. Band edges are those of the unstrained bulk crystals in HSE06, plus any spin–orbit shift from r²SCAN in VASP, lined up by the atoms' potentials in each slab's middle, and followed to the interface along any field there.", "check_against_measurements": {"summary": "The barriers were compared with published measurements on 249 pairs, whatever face was measured and with a pair's two barriers related by its measured gap, and were 0.45 eV off for electrons and 0.53 for holes (root mean square), with the largest misses on wide gaps. Their differences between two substrates under one metal beat predicting none, though for electrons only narrowly without the gaps of over 5 eV, but those between two metals on one substrate didn't: they were 0.44 eV off against 0.38, though 70% of those measured at 0.2 eV or more had the right sign. The works were compared with those of 62 pairs, mostly from liquid drops on ceramics or glass and then raised by 28% (the median by which the solid metals' calculated surface energies exceed their liquids' measured surface tensions), and were 0.76 J/m² too high on average, most of all on nitrides, SiC and diamond, and their differences were worse than predicting none (1.04 against 0.54 J/m²). The dipole is unchecked. Where two metals' barriers were calculated to differ by 0.65 eV or more, the measured difference was typically a third of that, so a ranking of metals is the calculation's, and may not hold in real contacts. The 25 electron barriers that were calculated at 0.6 eV or less, with 1.5 eV or more for holes, were 0.5 eV too low on average. About a fifth of the library was added after this comparison: most of its magnets, ordered alloys and semimetals, every crystal of over 24 atoms, and those with Pr, Nd or a noble gas. Eleven electron barriers with those metals, seven of them Cr's, were then 0.77 eV off, or 0.43 without Cr on BN, which was 2.2 eV too low. Three more were stopped unfinished.", "properties": {"electron barrier": {"bar": "missed, with an error in a change of substrate of 0.63 eV, against a bar of 0.40 and 1.31 for predicting no change", "least_change_taken_as_resolved": "0.65 eV"}, "hole barrier": {"bar": "missed, with an error in a change of substrate of 0.80 eV, against a bar of 0.40 and 1.71 for predicting no change", "least_change_taken_as_resolved": "0.8 eV"}}, "failed": {"a barrier's change between two metals on one substrate": "an error of 0.44 eV, against a bar of 0.40 and 0.38 for predicting no change", "work of separation": "an error in a change of 1.04 J/m², against a bar of 0.45 and 0.54 for predicting no change"}}, "known_limit": "Against measurements of liquid metals on crystals with a gap, this method's works of separation did worse than predicting no change. They are those of ideal, clean faces, and can be many times the measured ones, above all on diamond, SiC and nitrides.", "warnings": ["Nothing tests how far the two crystals would react in time, or whether this interface could be grown. Other faces, endings or oxygen contents can give very different values."], "substrate": {"formula": "BaTiO3", "space_group": "Amm2", "lattice_lengths_A": [3.972, 5.668, 5.683], "face": "(100)", "cells_in_the_ending": 1, "outer_planes_before_relaxing": "TiO₂, BaO at 2.0 Å", "on_the_relaxed_bare_face": "each element's outermost atom lies at a depth of 0.0 Å for O, 0.1 Å for Ti and 1.9 Å for Ba", "hse06_gap_eV": 3.52, "r2scan_rvv10_gap_without_spin_orbit_coupling_eV": 2.44, "spin_orbit_coupling_included": true, "bare_ionisation_energy_eV": 7.5, "bare_electron_affinity_eV": 3.99}, "film": {"formula": "Fe", "space_group": "Im-3m", "lattice_lengths_A": [2.855, 2.855, 2.855], "face": "(100)", "cells_in_the_ending": 1, "outer_planes_before_relaxing": "Fe, Fe at 1.4 Å, Fe at 2.9 Å", "note": "The lattice lengths are the unstrained crystal's, and the bare levels the strained film's.", "bare_work_function_eV": 3.83}, "fit": "2 cells of Fe(100) on 1 of BaTiO₃(100), with [011] along [011], in 16.1 Å² and 43 atoms; the film is strained by −0.5% and −0.7% in the plane and +0.7% along its normal", "values": {"electron_barrier_eV": 0.98, "hole_barrier_eV": 2.54, "work_of_separation_J_per_m2": 2.9, "shortest_distance_across_A": 1.9, "interface_dipole_eV": -1.14}, "standard_errors": {}, "definitions": {"electron_barrier_eV": "The substrate's conduction edge less the Fermi level.", "hole_barrier_eV": "The Fermi level less the substrate's valence edge.", "work_of_separation_J_per_m2": "The energy to part the interface into two relaxed slabs, with the film still strained.", "shortest_distance_across_A": "The shortest distance between an atom of the substrate and one of the film.", "interface_dipole_eV": "How far joining raises the film's levels against the substrate's, from where a common vacuum level puts them."}, "search": ["the learned potential PET-MAD, with D3's dispersion, relaxed 32 placings of 2 pairs of endings, and has a work of separation of 4.75 J/m² for this one", "BaTiO₃ ends, before relaxing and in one cell of its face, in TiO₂, BaO at 2.0 Å", "the potential has no spin, and was given Cr in place of Fe", "in the search, ferromagnetic Fe kept its bulk's structure throughout"], "other_endings": [], "bonding": "shortest distance across 1.90 Å (Fe–O, the film's atom first); contacts within 1.17 times their covalent radii and 0.7 Å of both atoms' shortest: Fe–O 12.4 per nm² at 1.90 Å, Fe–Ti 6.2 per nm² at 3.30 Å", "structure": {"cell_A": [[4.013, 0.0, 0.0], [0.011, 4.013, 0.0], [0.0, 0.0, 44.8]], "symbols": "Ba O Ti O O Ba O Ti O O Ba O Ti O O Ba O Ti O O Ba O Ti O O Fe Fe Fe Fe Fe Fe Fe Fe Fe Fe Fe Fe Fe Fe Fe Fe Fe Fe", "substrate_atoms": 25, "positions_from_the_learned_potential_A": [[0.02, 4.01, 6.85], [2.07, 2.06, 6.81], [1.98, 1.97, 8.7], [2.05, 0.07, 8.71], [0.07, 2.05, 8.71], [0.01, 0.0, 10.75], [2.07, 2.06, 10.74], [1.97, 1.97, 12.71], [2.06, 0.08, 12.71], [0.09, 2.06, 12.71], [0.01, 0.01, 14.7], [2.07, 2.06, 14.7], [1.97, 1.97, 16.68], [2.06, 0.08, 16.68], [0.09, 2.06, 16.68], [0.01, 0.01, 18.67], [2.07, 2.06, 18.67], [1.97, 1.96, 20.63], [2.06, 0.09, 20.66], [0.1, 2.06, 20.66], [0.02, 0.02, 22.63], [2.06, 2.06, 22.64], [2.05, 2.05, 24.61], [2.04, 0.04, 24.64], [0.05, 2.05, 24.64], [0.04, 2.05, 37.99], [0.04, 0.05, 36.56], [0.04, 2.05, 35.12], [0.04, 0.05, 33.68], [0.04, 2.05, 32.25], [0.04, 0.05, 30.81], [0.04, 2.05, 29.37], [0.04, 0.05, 27.94], [0.04, 2.05, 26.5], [2.04, 0.05, 37.99], [2.05, 2.05, 36.56], [2.04, 0.05, 35.12], [2.05, 2.05, 33.68], [2.04, 0.05, 32.25], [2.05, 2.05, 30.81], [2.04, 0.05, 29.37], [2.05, 2.05, 27.94], [2.04, 0.05, 26.5]], "relaxed_positions_A": [[0.02, 4.01, 6.85], [2.07, 2.06, 6.81], [1.98, 1.97, 8.7], [2.05, 0.07, 8.71], [0.07, 2.05, 8.71], [0.01, 0.0, 10.75], [2.07, 2.06, 10.74], [1.97, 1.97, 12.71], [2.06, 0.08, 12.71], [0.09, 2.06, 12.71], [0.01, 0.01, 14.7], [2.07, 2.06, 14.7], [1.97, 1.97, 16.68], [2.06, 0.08, 16.68], [0.09, 2.06, 16.68], [0.01, 0.01, 18.67], [2.07, 2.06, 18.67], [1.98, 1.97, 20.65], [2.06, 0.08, 20.66], [0.09, 2.06, 20.66], [0.02, 0.02, 22.64], [2.06, 2.05, 22.63], [2.05, 2.05, 24.6], [2.04, 0.04, 24.62], [0.04, 2.04, 24.62], [0.05, 2.05, 37.99], [0.04, 0.04, 36.55], [0.05, 2.05, 35.12], [0.04, 0.04, 33.68], [0.05, 2.05, 32.24], [0.04, 0.04, 30.82], [0.04, 2.05, 29.37], [0.04, 0.04, 28.0], [0.04, 2.05, 26.53], [2.05, 0.04, 37.99], [2.05, 2.05, 36.55], [2.05, 0.04, 35.12], [2.05, 2.05, 33.68], [2.05, 0.04, 32.24], [2.05, 2.05, 30.82], [2.05, 0.04, 29.37], [2.05, 2.05, 27.91], [2.05, 0.04, 26.53]], "largest_force_eV_per_A": 0.071}, "run_times": ["structure search with the learned potential PET-MAD and D3 (43 atoms): 86 s on 16 vCPUs (Intel Xeon).", "r²SCAN+rVV10 potentials and edges of a bulk crystal in our DFT code (5 atoms): 17 s on 16 vCPUs (Intel Xeon).", "HSE06 band edges of a bulk crystal in our DFT code (5 atoms): 19 s on 16 vCPUs (Intel Xeon).", "r²SCAN+rVV10 relaxation of a slab in our DFT code, 3 runs (18 to 43 atoms): 33 to 376 s each on 16 vCPUs (AMD EPYC, Intel Xeon).", "r²SCAN+rVV10 single point of a slab in our DFT code, 3 runs (18 to 43 atoms): 23 to 197 s each on 16 vCPUs (AMD EPYC, Intel Xeon)."]}